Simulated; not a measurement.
{"property": "nucleation of a metal on a surface: a small cluster, flat against heaped", "metal": "Mn", "atoms": 3, "substrate": "bare wurtzite ZnO(10-10)", "series": ["Mn clusters on bare wurtzite ZnO(10-10), by the number of atoms", "Clusters of 3 atoms on bare wurtzite ZnO(10-10), by the metal", "Clusters of 3 Mn atoms, by the substrate"], "slab": "The slab was cut from the bulk crystal, with 4 bilayers, of which the lowest 2 are held. Its back is bare and relaxed. Its cell has 128 atoms.", "method": "Plane-wave PAW DFT, with a dipole correction, a 2×2 k-mesh shifted off Γ and 0.03 eV of Gaussian smearing, from which the energies are extrapolated to none. r²SCAN+rVV10 (cutoff 570 eV) chose the structures. PBEsol (510 eV) and rev-vdW-DF2 (510 eV) relaxed those again wherever they give a value, with no wider search. All are on r²SCAN+rVV10's lattice. In the DFT code each final energy had a search for lower electronic states with collinear spins, which doesn't try every magnetic order. There is no spin–orbit, zero-point or thermal term, and no vibrations were calculated. The free atom is in each method's lowest state, which needn't be the real atom's.", "search": "The learned potentials PET-MAD-S v1.6.0 and PET-OMat-S v1.0.0 (with D3) and a third one relaxed 390 random, grown and altered starts, and any that split or came within 4.3 Å of its periodic image was dropped. r²SCAN+rVV10 at 450 eV on a 1×1 k-mesh shifted off Γ began to relax 18 of their low structures, and went on with 9, of which 3 had the full settings. A potential also chose some of the relaxations' steps, but every structure here ends on DFT's own forces (at most 0.06 eV/Å, or 0.08 in the other relaxed methods).", "definitions": "A cluster is heaped if an atom sits on top of others, or stands over 1.2 Å above one and clearly further from the slab, so an upright one counts. Any other is called flat, and can be tilted, puckered or even three-dimensional. Either may be a saddle. One under which a bond of the slab has parted counts apart, as reacted. Reactions, alloying and defects weren't searched for. But for their difference, the energies are of the lower of flat and heaped, and a positive binding is a gain.", "known_errors": "This method missed our own marks against measurements. In r²SCAN+rVV10, dimers' binding on metals had a median error of 47% (0.09 eV; always guessing the measured median gives 34%), too strong in 6 of 14, with the right sign in 10 of 11 changes over 0.1 eV. Lone atoms' binding, nearly all on metals, had a median error of 26% (0.53 eV; always guessing the measured median gives 15%), too strong in 21 of 26, with the right sign in 48 of 62 changes over 0.1 eV. Whether the flat cluster of six is the lower gave the observed wetting in 50 of 59 pairs, and wrongly said 'wets' in 9 and 'does not wet' in 0, while guessing that metals alone are wetted gets 50. No nitride, silica or passivated face was among these. A search of twice the effort from another seed, on 25 random pairs of this sort, ended over 0.1 eV lower for 8 of 129 structures and as much higher for 1 (by at most 1.2 eV, or 11% of that one's binding against free atoms). It found 6 forms that the first hadn't, and missed 3. With a denser mesh (and a metal one layer thicker) or a wider sheet, the binding per atom of 12 clusters of four against free atoms moved by at most 0.09 eV (2%). Heaped less flat moved by at most 0.11 eV (10% of its mean size), but for one case whose new search missed the lowest heap, by 2.0 eV.", "doubts": ["Some of these results are doubtful; see the notes after them."], "energies_eV": {"heaped less flat, for the whole cluster (positive if flat is lower)": {"r²SCAN+rVV10": 0.37, "PBEsol": -0.08, "rev-vdW-DF2": 0.1}, "binding per atom, against lone adatoms": {"r²SCAN+rVV10": 0.14, "PBEsol": 0.1, "rev-vdW-DF2": 0.0}, "binding of the last atom, against a lone adatom": {"r²SCAN+rVV10": -0.07, "PBEsol": -0.29, "rev-vdW-DF2": -0.34}, "binding per atom, against free atoms": {"r²SCAN+rVV10": 2.53, "PBEsol": 2.68, "rev-vdW-DF2": 2.4}}, "agreement_on_the_sign": {"heaped less flat, for the whole cluster (positive if flat is lower)": "the methods disagree", "binding per atom, against lone adatoms": "too close to tell, as a value is within 0.04 eV of zero"}, "reacted_over_the_lowest_intact_in_r²SCAN+rVV10_eV": -0.4, "structures_in_r²SCAN+rVV10": {"surface_cell_ang": [[12.9, 0.0], [0.0, 10.39]], "flat": {"shape": "planar", "raised_atoms": 0, "distances_between_neighbours_ang": [2.74, 3.21], "each_atom's_nearest_in_the_slab_ang": ["O 1.98", "O 2.12, O 2.17", "O 2.03"], "heights_over_the_clean_slab's_highest_atom_but_H_ang": [1.64, 1.14, 1.66], "largest_move_of_a_slab_atom_but_H_ang": 0.63, "bader_charge_e": 2.02, "atoms'_Hirshfeld_moments_muB": [-4.6, 4.6, 4.8], "moment_of_the_cell_muB": 5.0, "highest_filled_and_lowest_empty_level_on_the_mesh_from_the_vacuum_eV": [-4.12, -3.84], "binding_within_the_cluster_lifted_off_and_frozen_eV": 1.16, "binding_of_that_frozen_cluster_to_the_slab_eV": 6.44, "distance_to_its_periodic_image_ang": 5.7, "atoms_from_its_middle_ang": ["Mn 1.23 2.27 0.16", "Mn -0.42 -2.71 -0.34", "Mn -0.80 0.44 0.18"], "nearest_slab_atoms_ang": ["O 1.19 1.18 -1.49", "O -1.91 1.07 -1.40", "O 0.97 -3.92 -1.37", "O -1.89 -3.88 -1.45", "Zn -2.06 -0.98 -1.45", "O -0.43 -1.51 -2.55", "Zn -0.36 -3.47 -2.75", "Zn 1.12 4.49 -1.21", "Zn 1.10 -0.81 -1.32", "Zn -0.43 1.86 -2.44", "Zn 2.83 1.87 -2.39", "O 2.71 3.84 -2.39"]}, "heaped": {"shape": "planar", "raised_atoms": 1, "distances_between_neighbours_ang": [2.57, 2.59], "each_atom's_nearest_in_the_slab_ang": ["Zn 3.36", "O 2.03, O 2.03", "O 2.08, O 2.09"], "heights_over_the_clean_slab's_highest_atom_but_H_ang": [3.11, 1.44, 1.17], "largest_move_of_a_slab_atom_but_H_ang": 0.53, "bader_charge_e": 1.62, "atoms'_Hirshfeld_moments_muB": [4.9, -4.6, -4.4], "moment_of_the_cell_muB": -4.8, "highest_filled_and_lowest_empty_level_on_the_mesh_from_the_vacuum_eV": [-3.68, -3.63], "binding_within_the_cluster_lifted_off_and_frozen_eV": 1.64, "binding_of_that_frozen_cluster_to_the_slab_eV": 5.59, "distance_to_its_periodic_image_ang": 6.7, "atoms_from_its_middle_ang": ["Mn 0.00 -0.08 1.20", "Mn 0.00 1.88 -0.46", "Mn 0.00 -1.80 -0.74"], "nearest_slab_atoms_ang": ["O 1.44 2.25 -1.84", "O -1.45 2.25 -1.83", "O 1.42 -2.82 -1.87", "O -1.43 -2.82 -1.87", "Zn -0.01 -2.29 -3.23", "O 0.00 -0.38 -2.92", "Zn -1.57 0.23 -1.76", "Zn 1.56 0.23 -1.76", "Zn 0.00 2.92 -3.00"]}, "reacted": {"shape": "a line", "distances_between_neighbours_ang": [2.72, 2.72], "each_atom's_nearest_in_the_slab_ang": ["O 1.95, O 2.06", "O 1.91, O 2.09, O 2.09", "O 1.95, O 2.06"], "heights_over_the_clean_slab's_highest_atom_but_H_ang": [0.74, 0.53, 0.74], "slab_bonds_parted": {"O–Zn": 6}, "largest_move_of_a_slab_atom_but_H_ang": 2.5, "bader_charge_e": 3.29, "atoms'_Hirshfeld_moments_muB": [4.6, -4.2, 4.6], "moment_of_the_cell_muB": 5.0, "highest_filled_and_lowest_empty_level_on_the_mesh_from_the_vacuum_eV": [-3.72, -3.51], "distance_to_its_periodic_image_ang": 7.5, "atoms_from_its_middle_ang": ["Mn -2.71 0.00 0.07", "Mn 0.00 0.01 -0.14", "Mn 2.71 0.00 0.07"], "nearest_slab_atoms_ang": ["O 0.00 -1.15 -1.67", "O 1.51 1.39 -0.59", "O -1.51 1.39 -0.60", "O 3.23 -1.12 -1.58", "O -3.23 -1.12 -1.58", "O -4.67 1.29 -0.59", "O 4.67 1.30 -0.59", "Zn 1.38 -2.13 0.75", "Zn -1.38 -2.13 0.75", "Zn -4.98 -0.47 -1.17", "Zn 4.98 -0.47 -1.17", "Zn 0.00 2.17 -1.64", "Zn 3.15 2.07 -1.60", "Zn -3.15 2.07 -1.60", "Zn 0.00 -0.50 -3.46", "Zn 0.00 -3.04 -1.65"]}}, "lone_adatom": {"binding_against_the_free_atom_eV": {"r²SCAN+rVV10": 2.39, "PBEsol": 2.58, "rev-vdW-DF2": 2.4}, "in_r²SCAN+rVV10": {"each_atom's_nearest_in_the_slab_ang": ["O 2.03, O 2.04"], "heights_over_the_clean_slab's_highest_atom_but_H_ang": [1.45], "largest_move_of_a_slab_atom_but_H_ang": 0.35, "bader_charge_e": 0.74, "atoms'_Hirshfeld_moments_muB": [4.9], "moment_of_the_cell_muB": 5.0, "highest_filled_and_lowest_empty_level_on_the_mesh_from_the_vacuum_eV": [-4.61, -3.91]}}, "free_atom's_unpaired_electrons": {"r²SCAN+rVV10": 5.0, "PBEsol": 5.0, "rev-vdW-DF2": 5.0, "HSE06+D3(BJ)": 5.0}, "clean_slab_in_r²SCAN+rVV10": {"band_edges_from_the_vacuum_on_a_2x2_mesh_through_Gamma_eV": [-5.91, -4.65]}, "other_runs": "Those of the lone adatom, the clean slab and the other references are in this pair's record of two atoms, and each smaller cluster's in its own.", "notes_on_the_results": {"doubts": ["The lone adatom is only metastable. A separate search found one that stretches or opens a bond of the surface, and is more strongly bound by 0.84 eV in r²SCAN+rVV10 (26% of its binding).", "With 3 Mn a reacted structure lies lower in r²SCAN+rVV10, so the intact ones that the energies use are only metastable.", "The program questioned the state or energy of the flat cluster of 2 in HSE06+D3(BJ) (gap_may_close)."]}, "run_times": ["relaxations with a learned potential, and not DFT, 4 runs (131 atoms): 1 to 15 s each on one shared H100.", "search for a cluster's structures on the learned potential PET-MAD-S v1.6.0 (131 atoms): 1,309 s on 8 vCPUs (AMD EPYC).", "search for a cluster's structures on the learned potential PET-OMat-S v1.0.0 (131 atoms): 926 s on 8 vCPUs (AMD EPYC).", "r²SCAN+rVV10 points of a first look at a cluster, in the DFT code, 8 runs (131 atoms): 235 to 751 s each on 8 vCPUs (AMD EPYC, AMD EPYC 9755, Intel Xeon).", "r²SCAN+rVV10 points of a first look at a cluster (first steps chosen on PET-MAD-S v1.6.0, corrected to them), in the DFT code, 6 runs (131 atoms): 274 to 1,039 s each on 8 vCPUs (AMD EPYC, Intel Xeon).", "r²SCAN+rVV10 points of a first look at a cluster (first steps chosen on PET-OMat-S v1.0.0, corrected to them), in the DFT code, 4 runs (131 atoms): 217 to 1,672 s each on 8 vCPUs (AMD EPYC, AMD EPYC 9755, Intel Xeon).", "r²SCAN+rVV10 points that relax a cluster, in the DFT code, 3 runs (131 atoms): 171 to 3,826 s each on 8 vCPUs (AMD EPYC, Intel Xeon).", "r²SCAN+rVV10 points that relax a cluster (first steps chosen on PET-OMat-S v1.0.0, corrected to them), in the DFT code, 3 runs (131 atoms): 252 to 940 s each on 8 vCPUs (Intel Xeon).", "r²SCAN+rVV10 points that relax a cluster (first steps chosen on PET-MAD-S v1.6.0, corrected to them), in the DFT code, 3 runs (131 atoms): 739 to 1,915 s each on 8 vCPUs (AMD EPYC, Intel Xeon).", "r²SCAN+rVV10 points that relax a cluster, with the search for lower states, in the DFT code (131 atoms): 1,891 s on 16 vCPUs (AMD EPYC).", "r²SCAN+rVV10 points that relax a cluster, with the search for lower states (first steps chosen on PET-MAD-S v1.6.0, corrected to them), in the DFT code (131 atoms): 1,327 s on 16 vCPUs (AMD EPYC).", "r²SCAN+rVV10 points that relax a cluster, with the search for lower states (first steps chosen on PET-OMat-S v1.0.0, corrected to them), in the DFT code (131 atoms): 672 s on 16 vCPUs (AMD EPYC).", "PBEsol points that relax a cluster, with the search for lower states, in the DFT code (131 atoms): 414 s on 16 vCPUs (AMD EPYC).", "rev-vdW-DF2 points that relax a cluster, with the search for lower states, in the DFT code (131 atoms): 451 s on 16 vCPUs (AMD EPYC).", "r²SCAN+rVV10 single points of a cluster lifted off its slab, with the search for lower states, in the DFT code, 2 runs (3 atoms): 268 to 335 s each on 8 vCPUs (AMD EPYC 9755, Intel Xeon).", "PBEsol points that relax a cluster, with the search for lower states (first steps chosen on PET-MAD-S v1.6.0, corrected to them), in the DFT code (131 atoms): 1,426 s on 16 vCPUs (Intel Xeon).", "rev-vdW-DF2 points that relax a cluster, with the search for lower states (first steps chosen on PET-MAD-S v1.6.0, corrected to them), in the DFT code (131 atoms): 905 s on 16 vCPUs (AMD EPYC)."]}